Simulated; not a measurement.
{"formula": "MgHgP2O7", "space_group": "P-1", "property": "Bader charges", "method": {"name": "r²SCAN, with Bader's analysis of the density", "program": "our DFT code", "known_error": "In our tests on over 100 crystals, our DFT code's and VASP's mean charges of an element differed by 0.01 e in the median, and by about 0.3 e at most, in perchlorates, where our DFT code's match a calculation with all the electrons."}, "notes": ["Sites are numbered by element in the order of the structure's list, and are given only where an element's atoms differ by 0.05 e or more.", "A Bader charge is not an oxidation state: in a salt it's usually smaller, and in an alloy it also counts how the atoms share the space.", "Our own script averages the atoms' charges, and gives any maximum of the density on a bond between two like atoms of a non-metal or metalloid to those atoms.", "The values leave out spin–orbit coupling.", "The remaining notes are on the crystal's structure and ground state.", "The gap in r²SCAN is typically 20 to 30% too narrow, by our tests."], "values": {"mean_charges_e": {"Mg": 1.79, "Hg": 1.24, "P": 3.89, "O": -1.54}, "charges_of_unlike_sites_e": {"O1": -1.62, "O2": -1.51, "O3": -1.44, "O4": -1.53, "O5": -1.51, "O6": -1.62, "O7": -1.56}, "mean_basin_volumes_Å3": {"Mg": 4.8, "Hg": 18.1, "P": 2.7, "O": 14.1}}, "structure": {"cell": {"a": 5.483, "b": 6.582, "c": 7.457, "alpha": 79.63, "beta": 84.19, "gamma": 73.57}, "sites": [["Mg", "2i", 0.1634, 0.349, 0.3594], ["Hg", "2i", 0.2264, 0.8589, 0.8222], ["P", "2i", 0.2934, 0.3262, 0.9156], ["P", "2i", 0.2949, 0.8031, 0.3811], ["O", "2i", 0.118, 0.6565, 0.4221], ["O", "2i", 0.1497, 0.5387, 0.8088], ["O", "2i", 0.1467, 0.1595, 0.9259], ["O", "2i", 0.1503, 0.0396, 0.3428], ["O", "2i", 0.3646, 0.3456, 0.1033], ["O", "2i", 0.436, 0.7544, 0.187], ["O", "2i", 0.4925, 0.7609, 0.521]], "relaxed_in": "r²SCAN", "starting_structure": "a guess, made by putting other elements into another crystal's structure, and relaxing or resizing it with learned potentials"}, "ground_state": {"method": "r²SCAN", "program": "our DFT code", "energy_above_hull_meV_per_atom": 0, "magnetic_order": "none"}, "run_times": {"this_property": ["Our DFT code, r²SCAN single point with Bader charges (22 atoms, 160 k-points): 21 s on 16 vCPUs (Intel Xeon)."]}}